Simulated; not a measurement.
{"material": "F-43m BeSe(111)A on R-3m Tl₂O(0001)", "family": "junctions of semiconductors and insulators", "design": {"substrate": "Tl2O", "film": "BeSe", "fit": 1}, "method": "One abrupt interface between two stoichiometric slabs in vacuum, at 0 K, with the film strained to the substrate. Indices are on the axes of each space group's standard setting. Each crystal was relaxed beforehand in r²SCAN+rVV10 in VASP. The learned potential PET-MAD ranked its faces and endings, and with D3 chose the arrangement, and but for magnetic metals and some other magnets set the film's thinning and inner displacements and each slab's far face, which DFT holds as they are. r²SCAN+rVV10 in our DFT code (PAW, 480 eV, dipole correction) relaxed up to 6 Å on each side of the interface, and the same atoms of each slab alone, for up to three pairs of endings. The values are those of the pair with the highest work of separation less the cost of its two cuts, which is the potential's less what the bare slabs gain in DFT. Band edges are those of the unstrained bulk crystals in HSE06, plus any spin–orbit shift from r²SCAN in VASP, lined up by the atoms' potentials in each slab's middle, and followed to the interface along any field there.", "check_against_measurements": {"summary": "The valence offsets were compared with published measurements on 103 pairs, whatever face was measured, and the conduction offsets on 40, many of them derived from measured gaps. They were 0.91 and 0.93 eV off (root mean square). Half of the valence offsets were within 0.38 eV, but 19 missed by over 1 eV, and the worst by 3.9 eV. Sorted afterwards, those with a face that is said to be made neutral by a partly filled plane, or with a warning of a field, did no better than predicting no change, and those with a gap of over 6 eV were about 1.2 eV off. The work and the dipole are unchecked. About a fifth of the library was added after this comparison: most of its magnets, ordered alloys and semimetals, every crystal of over 24 atoms, and those with Pr, Nd or a noble gas.", "properties": {"valence offset": {"bar": "missed, with a mean error in a change of 0.92 eV, against a bar of 0.35 and 1.76 for predicting no change", "least_change_taken_as_resolved": "0.95 eV"}, "conduction offset": {"bar": "missed, with a mean error in a change of 0.70 eV, against a bar of 0.35 and 1.42 for predicting no change", "least_change_taken_as_resolved": "0.95 eV"}}}, "known_limit": "Our DFT code often warns that a k-mesh, which is shifted off Γ, lacks the crystal's symmetry. For 107 bulk crystals with that warning, the HSE06 gaps were within 0.1 eV of VASP's. Its effect on the slabs is untested.", "warnings": ["Nothing tests how far the two crystals would react in time, or whether this interface could be grown. Other faces, endings or oxygen contents can give very different values."], "caution": "Some of these results are doubtful; see the notes after them.", "substrate": {"formula": "Tl2O", "space_group": "R-3m", "lattice_lengths_A": [3.512, 3.512, 38.201], "face": "(0001)", "cells_in_the_ending": 1, "outer_planes_before_relaxing": "Tl, O at 1.5 Å", "on_the_relaxed_bare_face": "each element's outermost atom lies at a depth of 0.0 Å for Tl and 1.5 Å for O", "hse06_gap_eV": 0.96, "r2scan_rvv10_gap_without_spin_orbit_coupling_eV": 0.79, "spin_orbit_coupling_included": true, "bare_ionisation_energy_eV": 5.11, "bare_electron_affinity_eV": 4.15}, "film": {"formula": "BeSe", "space_group": "F-43m", "lattice_lengths_A": [5.156, 5.156, 5.156], "face": "(111)A", "cells_in_the_ending": 4, "outer_planes_before_relaxing": "Be₃, Se₄ at 0.7 Å, Be₄ at 3.0 Å", "on_the_relaxed_bare_face": "each element's outermost atom lies at a depth of 0.0 Å for Be and 0.1 Å for Se", "note": "The lattice lengths are the unstrained crystal's, and the bare levels the strained film's.", "hse06_gap_eV": 3.34, "r2scan_rvv10_gap_without_spin_orbit_coupling_eV": 3.06, "spin_orbit_coupling_included": true, "bare_ionisation_energy_eV": 5.37, "bare_electron_affinity_eV": 2.03}, "fit": "4 cells of BeSe(111)A on 4 of Tl₂O(0001), with [1-10] along [1-210], in 42.7 Å² and 112 atoms; the film is strained by −3.6% and −3.6% in the plane and +1.5% along its normal", "values": {"valence_offset_eV": 0.33, "conduction_offset_eV": 2.71, "work_of_separation_J_per_m2": 0.44, "shortest_distance_across_A": 2.92, "interface_dipole_eV": 0.59, "alignment": "staggered (type II), with the lower conduction edge in Tl₂O and the higher valence edge in BeSe"}, "standard_errors": {"valence_offset_eV": 0.02, "conduction_offset_eV": 0.02, "interface_dipole_eV": 0.03}, "definitions": {"valence_offset_eV": "The film's valence edge less the substrate's.", "conduction_offset_eV": "The film's conduction edge less the substrate's.", "work_of_separation_J_per_m2": "The energy to part the interface into two relaxed slabs, with the film still strained.", "shortest_distance_across_A": "The shortest distance between an atom of the substrate and one of the film.", "interface_dipole_eV": "How far joining raises the film's levels against the substrate's, from where a common vacuum level puts them.", "standard_errors": "Rough allowances for tied endings, a field in a slab, charge in r²SCAN's bands or a semimetal's gap on the k-mesh. They aren't statistical, and leave out the method's own error."}, "search": ["the learned potential PET-MAD, with D3's dispersion, relaxed 64 placings of 4 pairs of endings, and has a work of separation of 0.45 J/m² for this one", "Tl₂O ends, before relaxing and in one cell of its face, in Tl, O at 1.5 Å", "BeSe(111)A is made neutral by a partly filled outer plane, and ends, before relaxing and in 4 cells of its face, in Be₃, Se₄ at 0.7 Å, Be₄ at 3.0 Å"], "other_endings": ["in the same DFT with Tl₂O ending in another arrangement of the same planes, which ranks 0.00 J/m² behind: valence offset +0.30 eV, conduction offset +2.67 eV, dipole +0.53 eV and work of separation 0.44 J/m², with a bare ionisation energy of 5.13 eV for Tl₂O and Be–Tl nearest across (its joined cell's furthest atom, of Be, moved 0.48 Å; less sure, for a field in a slab)", "in the same DFT with BeSe ending in Se, Be₄ at 2.2 Å, Se₄ at 3.0 Å, which ranks 0.42 J/m² behind: valence offset −1.50 eV, conduction offset +0.87 eV, dipole −0.04 eV and work of separation 0.19 J/m², with a bare ionisation energy of 6.57 eV for BeSe and Se–Tl nearest across (its joined cell's furthest atom, of Se, moved 2.10 Å; less sure, for a field in a slab, states deep in a bare slab's gap, a rearranged joined cell and a rearranged bare slab)", "another pair of endings ties with the first, in this ranking or in the potential's alone, so its values could have come first"], "bonding": "shortest distance across 2.92 Å (Be–Tl, the film's atom first); contacts within 1.17 times their covalent radii and 0.7 Å of both atoms' shortest: none", "structure": {"cell_A": [[7.025, 0.0, 0.0], [-3.512, 6.084, 0.0], [0.0, 0.0, 60.48]], "symbols": "Tl O Tl Tl O Tl Tl O Tl Tl O Tl Tl O Tl Tl O Tl Tl O Tl Tl O Tl Tl O Tl Tl O Tl Tl O Tl Tl O Tl Tl O Tl Tl O Tl Tl O Tl Tl O Tl Be Se Se Se Se Be Be Be Be Se Se Se Se Be Be Be Be Se Se Se Se Be Be Be Be Se Se Se Se Be Be Be Be Se Se Se Se Be Be Be Be Se Se Se Se Be Be Be Be Se Se Se Se Be Be Be Be Se Se Se Se Be Be Be", "substrate_atoms": 48, "positions_from_the_learned_potential_A": [[1.76, 1.01, 6.9], [1.75, 3.04, 8.41], [-0.0, 2.03, 9.92], [1.76, 3.04, 13.26], [0.0, 2.03, 14.78], [1.76, 1.01, 16.29], [0.0, 0.0, 19.64], [-0.0, 2.03, 21.15], [1.76, 1.01, 22.66], [0.02, 2.04, 26.01], [1.75, 0.96, 27.53], [1.76, 3.04, 29.14], [-0.0, 4.05, 6.9], [-0.01, 6.08, 8.41], [-1.76, 5.07, 9.92], [-0.0, 6.08, 13.26], [-1.76, 5.07, 14.78], [-0.0, 4.06, 16.29], [-1.76, 3.04, 19.64], [-1.76, 5.07, 21.15], [0.0, 4.06, 22.66], [-1.75, 5.07, 25.97], [-0.05, 4.09, 27.52], [-0.0, 6.08, 28.98], [5.27, 1.01, 6.9], [5.26, 3.04, 8.41], [3.51, 2.03, 9.92], [5.27, 3.04, 13.26], [3.51, 2.03, 14.78], [5.27, 1.01, 16.29], [3.51, 0.0, 19.64], [3.51, 2.03, 21.15], [5.27, 1.01, 22.66], [3.5, 2.04, 26.01], [5.27, 1.01, 27.5], [-1.75, 3.05, 28.98], [3.51, 4.05, 6.9], [3.51, 6.08, 8.41], [1.76, 5.07, 9.92], [3.51, 6.08, 13.26], [1.76, 5.07, 14.78], [3.51, 4.06, 16.29], [1.76, 3.04, 19.64], [1.76, 5.07, 21.15], [3.51, 4.06, 22.66], [1.76, 5.05, 26.0], [3.56, 4.09, 27.52], [-3.51, 6.08, 28.98], [-0.01, 6.08, 53.58], [3.5, 2.06, 53.48], [-0.01, 2.03, 53.53], [1.77, 5.05, 53.47], [-1.8, 5.06, 53.47], [-0.01, 3.93, 52.57], [3.5, 4.05, 52.45], [1.63, 1.08, 52.57], [5.37, 1.08, 52.57], [5.26, 1.02, 50.34], [1.74, 1.02, 50.34], [3.5, 4.06, 50.29], [-0.01, 4.06, 50.34], [1.72, 3.03, 49.54], [-1.75, 3.03, 49.54], [3.5, 0.0, 49.56], [-0.01, 0.03, 49.54], [7.02, 0.0, 47.33], [3.5, 0.0, 47.33], [5.26, 3.04, 47.33], [1.75, 3.04, 47.33], [3.5, 2.03, 46.54], [-0.01, 2.03, 46.54], [1.75, 5.07, 46.54], [-1.76, 5.07, 46.54], [-1.76, 5.07, 44.31], [1.75, 5.07, 44.31], [-0.01, 2.03, 44.31], [3.5, 2.03, 44.31], [5.26, 1.01, 43.52], [1.75, 1.01, 43.52], [3.5, 4.06, 43.52], [-0.01, 4.06, 43.52], [-0.01, 4.06, 41.28], [3.5, 4.06, 41.28], [1.75, 1.01, 41.28], [5.26, 1.01, 41.28], [7.02, 0.0, 40.49], [3.5, 0.0, 40.49], [5.26, 3.04, 40.49], [1.75, 3.04, 40.49], [1.75, 3.04, 38.26], [5.26, 3.04, 38.26], [3.5, 0.0, 38.26], [7.02, 0.0, 38.26], [-1.76, 5.07, 37.47], [1.75, 5.07, 37.47], [-0.01, 2.03, 37.47], [3.5, 2.03, 37.47], [3.5, 2.03, 35.26], [0.0, 2.03, 35.26], [1.75, 5.06, 35.26], [-1.76, 5.07, 35.25], [-0.01, 4.06, 34.44], [3.51, 4.06, 34.44], [1.75, 1.01, 34.44], [5.26, 1.01, 34.54], [5.26, 1.01, 32.28], [1.75, 1.16, 32.22], [3.39, 3.98, 32.22], [0.12, 3.98, 32.22], [-1.76, 3.14, 31.95], [-0.1, 6.03, 31.95], [-3.42, 6.03, 31.94]], "relaxed_positions_A": [[1.76, 1.01, 6.9], [1.75, 3.04, 8.41], [0.0, 2.03, 9.92], [1.76, 3.04, 13.26], [0.0, 2.03, 14.78], [1.76, 1.01, 16.29], [0.0, 0.0, 19.64], [0.0, 2.03, 21.15], [1.76, 1.01, 22.66], [0.02, 2.04, 26.03], [1.76, 0.95, 27.52], [1.76, 3.04, 29.17], [-0.0, 4.05, 6.9], [-0.01, 6.08, 8.41], [-1.76, 5.07, 9.92], [0.0, 6.08, 13.26], [-1.76, 5.07, 14.78], [0.0, 4.06, 16.29], [-1.76, 3.04, 19.64], [-1.76, 5.07, 21.15], [0.0, 4.06, 22.66], [-1.76, 5.07, 25.97], [-0.05, 4.09, 27.52], [-0.01, 6.08, 28.99], [5.27, 1.01, 6.9], [5.26, 3.04, 8.41], [3.51, 2.03, 9.92], [5.27, 3.04, 13.26], [3.51, 2.03, 14.78], [5.27, 1.01, 16.29], [3.51, 0.0, 19.64], [3.51, 2.03, 21.15], [5.27, 1.01, 22.66], [3.5, 2.04, 26.03], [5.27, 1.01, 27.54], [-1.76, 3.05, 28.99], [3.51, 4.05, 6.9], [3.51, 6.08, 8.41], [1.76, 5.07, 9.92], [3.51, 6.08, 13.26], [1.76, 5.07, 14.78], [3.51, 4.06, 16.29], [1.76, 3.04, 19.64], [1.76, 5.07, 21.15], [3.51, 4.06, 22.66], [1.76, 5.05, 26.03], [3.56, 4.09, 27.52], [-3.5, 6.08, 28.99], [-0.01, 6.08, 53.58], [3.5, 2.06, 53.48], [-0.01, 2.03, 53.53], [1.78, 5.05, 53.47], [-1.8, 5.06, 53.47], [-0.01, 3.93, 52.57], [3.5, 4.05, 52.45], [1.63, 1.08, 52.57], [5.37, 1.08, 52.57], [5.26, 1.02, 50.35], [1.75, 1.02, 50.34], [3.51, 4.06, 50.29], [-0.01, 4.06, 50.34], [1.73, 3.03, 49.54], [-1.74, 3.03, 49.54], [3.5, 0.0, 49.56], [-0.01, 0.02, 49.55], [7.02, 0.0, 47.33], [3.51, 0.0, 47.33], [5.26, 3.04, 47.33], [1.75, 3.04, 47.33], [3.51, 2.03, 46.54], [-0.01, 2.03, 46.54], [1.75, 5.07, 46.54], [-1.76, 5.07, 46.54], [-1.76, 5.07, 44.31], [1.75, 5.07, 44.31], [-0.0, 2.03, 44.31], [3.51, 2.03, 44.31], [5.26, 1.01, 43.52], [1.75, 1.01, 43.52], [3.51, 4.06, 43.52], [-0.01, 4.06, 43.52], [-0.0, 4.06, 41.29], [3.51, 4.06, 41.29], [1.75, 1.01, 41.29], [5.26, 1.01, 41.29], [7.02, -0.0, 40.5], [3.51, -0.0, 40.5], [5.26, 3.04, 40.5], [1.75, 3.04, 40.5], [1.75, 3.04, 38.27], [5.26, 3.04, 38.27], [3.51, 0.0, 38.27], [7.02, 0.0, 38.27], [-1.76, 5.07, 37.48], [1.75, 5.07, 37.48], [-0.01, 2.03, 37.48], [3.51, 2.03, 37.48], [3.5, 2.03, 35.26], [0.0, 2.03, 35.26], [1.75, 5.06, 35.26], [-1.76, 5.07, 35.24], [-0.0, 4.05, 34.44], [3.51, 4.05, 34.44], [1.75, 1.01, 34.44], [5.26, 1.01, 34.53], [5.26, 1.01, 32.26], [1.75, 1.15, 32.2], [3.39, 3.98, 32.2], [0.12, 3.98, 32.2], [-1.76, 3.14, 31.91], [-0.09, 6.03, 31.91], [-3.43, 6.03, 31.9]], "largest_force_eV_per_A": 0.036}, "notes_on_the_results": {"warnings": ["The slab of BeSe carries a field, by which its levels are put 0.31 eV higher at the interface than in its middle. The values are less sure for that.", "In the slab of BeSe, the elements' potentials have shifted from the bulk's by amounts that differ by 0.25 eV, and their mean places its edges.", "BeSe's bare levels, and so the dipole, are those of its partly filled plane, and may be far from a real surface's. So may the line-up, where the crystals hardly bond."]}, "run_times": ["structure search with the learned potential PET-MAD and D3 (112 atoms): 215 s on 16 vCPUs (AMD EPYC).", "r²SCAN+rVV10 potentials and edges of a bulk crystal in our DFT code, 2 runs (2 to 6 atoms): 5 to 14 s each on 16 vCPUs (Intel Xeon).", "HSE06 band edges of a bulk crystal in our DFT code, 2 runs (2 to 6 atoms): 8 to 9 s each on 16 vCPUs (AMD EPYC).", "r²SCAN+rVV10 relaxation of a slab in our DFT code, 7 runs (48 to 112 atoms): 44 to 1,128 s each on 16 vCPUs (AMD EPYC, Intel Xeon).", "r²SCAN+rVV10 single point of a slab in our DFT code, 7 runs (48 to 112 atoms): 56 to 202 s each on 16 vCPUs (Intel Xeon)."]}